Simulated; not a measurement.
{"material": "Fm-3m ThN(100) on R-3m Bi₂Te₃(0001)", "family": "metals on semiconductors and insulators", "design": {"substrate": "Bi2Te3", "film": "ThN", "fit": 1}, "method": "One abrupt interface between two stoichiometric slabs in vacuum, at 0 K, with the film strained to the substrate. Indices are on the axes of each space group's standard setting. Each crystal was relaxed beforehand in r²SCAN+rVV10 in VASP. The learned potential PET-MAD ranked its faces and endings, and with D3 chose the arrangement, and but for magnetic metals and some other magnets set the film's thinning and inner displacements and each slab's far face, which DFT holds as they are. r²SCAN+rVV10 in our DFT code (PAW, 480 eV, dipole correction) relaxed up to 6 Å on each side of the interface, and the same atoms of each slab alone, for up to three pairs of endings. The values are those of the pair with the highest work of separation less the cost of its two cuts, which is the potential's less what the bare slabs gain in DFT. Band edges are those of the unstrained bulk crystals in HSE06, plus any spin–orbit shift, lined up by the atoms' potentials in each slab's middle, and followed to the interface along any field there. The spin–orbit shifts of Bi₂Te₃ are HSE06's own, on that build. They're how far the whole zone's edges move, against the mean potential, when the coupling is turned on.", "check_against_measurements": {"summary": "The barriers were compared with published measurements on 249 pairs, whatever face was measured and with a pair's two barriers related by its measured gap, and were 0.45 eV off for electrons and 0.53 for holes (root mean square), with the largest misses on wide gaps. Their differences between two substrates under one metal beat predicting none, though for electrons only narrowly without the gaps of over 5 eV, but those between two metals on one substrate didn't: they were 0.44 eV off against 0.38, though 70% of those measured at 0.2 eV or more had the right sign. The works were compared with those of 62 pairs, mostly from liquid drops on ceramics or glass and then raised by 28% (the median by which the solid metals' calculated surface energies exceed their liquids' measured surface tensions), and were 0.76 J/m² too high on average, most of all on nitrides, SiC and diamond, and their differences were worse than predicting none (1.04 against 0.54 J/m²). The dipole is unchecked. Where two metals' barriers were calculated to differ by 0.65 eV or more, the measured difference was typically a third of that, so a ranking of metals is the calculation's, and may not hold in real contacts. The 25 electron barriers that were calculated at 0.6 eV or less, with 1.5 eV or more for holes, were 0.5 eV too low on average. About a fifth of the library was added after this comparison: most of its magnets, ordered alloys and semimetals, every crystal of over 24 atoms, and those with Pr, Nd or a noble gas. Eleven electron barriers with those metals, seven of them Cr's, were then 0.77 eV off, or 0.43 without Cr on BN, which was 2.2 eV too low. Three more were stopped unfinished.", "properties": {"electron barrier": {"bar": "missed, with an error in a change of substrate of 0.63 eV, against a bar of 0.40 and 1.31 for predicting no change", "least_change_taken_as_resolved": "0.65 eV"}, "hole barrier": {"bar": "missed, with an error in a change of substrate of 0.80 eV, against a bar of 0.40 and 1.71 for predicting no change", "least_change_taken_as_resolved": "0.8 eV"}}, "failed": {"a barrier's change between two metals on one substrate": "an error of 0.44 eV, against a bar of 0.40 and 0.38 for predicting no change", "work of separation": "an error in a change of 1.04 J/m², against a bar of 0.45 and 0.54 for predicting no change"}}, "known_limit": "Against measurements of liquid metals on crystals with a gap, this method's works of separation did worse than predicting no change. They are those of ideal, clean faces, and can be many times the measured ones, above all on diamond, SiC and nitrides. Our DFT code often warns that a k-mesh, which is shifted off Γ, lacks the crystal's symmetry. For 107 bulk crystals with that warning, the HSE06 gaps were within 0.1 eV of VASP's. Its effect on the slabs is untested.", "warnings": ["Nothing tests how far the two crystals would react in time, or whether this interface could be grown. Other faces, endings or oxygen contents can give very different values."], "caution": "Some of these results are doubtful; see the notes after them.", "substrate": {"formula": "Bi2Te3", "space_group": "R-3m", "lattice_lengths_A": [4.393, 4.393, 31.582], "face": "(0001)", "cells_in_the_ending": 1, "outer_planes_before_relaxing": "Te, Bi at 1.7 Å", "on_the_relaxed_bare_face": "each element's outermost atom lies at a depth of 0.0 Å for Te and 1.7 Å for Bi", "hse06_gap_eV": 0.08, "r2scan_rvv10_gap_without_spin_orbit_coupling_eV": 0.72, "spin_orbit_coupling_included": true, "bare_ionisation_energy_eV": 5.3, "bare_electron_affinity_eV": 5.21}, "film": {"formula": "ThN", "space_group": "Fm-3m", "lattice_lengths_A": [5.16, 5.16, 5.16], "face": "(100)", "cells_in_the_ending": 1, "outer_planes_before_relaxing": "ThN, ThN at 2.6 Å", "on_the_relaxed_bare_face": "each element's outermost atom lies at a depth of 0.0 Å for N and 0.0 Å for Th", "note": "The lattice lengths are the unstrained crystal's, and the bare levels the strained film's.", "bare_work_function_eV": 2.39}, "fit": "6 cells of ThN(100) on 5 of Bi₂Te₃(0001), with [01-1] along [10-10], in 83.6 Å² and 135 atoms; the film is strained by +4.3% and +0.3% in the plane and −1.4% along its normal", "values": {"electron_barrier_eV": null, "hole_barrier_eV": null, "work_of_separation_J_per_m2": 1.13, "shortest_distance_across_A": 3.23, "interface_dipole_eV": null}, "standard_errors": {"electron_barrier_eV": null, "hole_barrier_eV": null, "interface_dipole_eV": null}, "definitions": {"electron_barrier_eV": "The substrate's conduction edge less the Fermi level.", "hole_barrier_eV": "The Fermi level less the substrate's valence edge.", "work_of_separation_J_per_m2": "The energy to part the interface into two relaxed slabs, with the film still strained.", "shortest_distance_across_A": "The shortest distance between an atom of the substrate and one of the film.", "interface_dipole_eV": "How far joining raises the film's levels against the substrate's, from where a common vacuum level puts them.", "standard_errors": "Rough allowances for tied endings, a field in a slab, charge in r²SCAN's bands or a semimetal's gap on the k-mesh. They aren't statistical, and leave out the method's own error."}, "search": ["the learned potential PET-MAD, with D3's dispersion, relaxed 32 placings, and has a work of separation of 1.20 J/m² for this one", "Bi₂Te₃ ends, before relaxing and in one cell of its face, in Te, Bi at 1.7 Å", "ThN ends, before relaxing and in one cell of its face, in ThN, ThN at 2.6 Å"], "other_endings": [], "bonding": "shortest distance across 3.23 Å (Th–Te, the film's atom first); contacts within 1.17 times their covalent radii and 0.7 Å of both atoms' shortest: Th–Te 8.4 per nm² at 3.23–3.50 Å", "structure": {"cell_A": [[0.0, 7.609, 0.0], [-10.983, -3.805, 0.0], [0.0, 0.0, 56.0]], "symbols": "Te Bi Te Bi Te Te Bi Te Bi Te Te Bi Te Bi Te Te Bi Te Bi Te Te Bi Te Bi Te Te Bi Te Bi Te Te Bi Te Bi Te Te Bi Te Bi Te Te Bi Te Bi Te Te Bi Te Bi Te Te Bi Te Bi Te Te Bi Te Bi Te Te Bi Te Bi Te Te Bi Te Bi Te Te Bi Te Bi Te Th N Th N Th N Th N Th N Th N Th N Th N Th N Th N Th N Th N Th N Th N Th N Th N Th N Th N Th N Th N Th N Th N Th N Th N Th N Th N Th N Th N Th N Th N", "substrate_atoms": 75, "positions_from_the_learned_potential_A": [[-8.78, 0.0, 7.22], [-6.58, 1.27, 8.93], [-8.78, 2.54, 10.99], [-8.79, 0.0, 13.03], [-6.59, 1.27, 14.74], [-8.79, 2.54, 17.76], [-6.59, 3.8, 19.48], [-6.59, 1.27, 21.51], [-8.79, 2.54, 23.55], [-6.59, 3.8, 25.27], [-6.59, 1.27, 28.28], [-8.79, 2.54, 30.0], [-8.82, 0.0, 32.19], [-6.63, 1.22, 34.07], [-8.8, 2.59, 36.06], [-4.39, 0.0, 7.22], [-2.19, 1.27, 8.93], [-4.39, 2.54, 10.99], [-4.39, 0.0, 13.03], [-2.2, 1.27, 14.74], [-4.39, 2.54, 17.76], [-2.2, 3.8, 19.48], [-2.2, 1.27, 21.51], [-4.39, 2.54, 23.55], [-2.2, 3.8, 25.27], [-2.2, 1.27, 28.28], [-4.39, 2.54, 30.0], [-4.45, -0.01, 32.19], [-2.22, 1.22, 34.07], [-4.46, 2.48, 35.93], [-6.58, 3.81, 7.22], [-4.39, 5.08, 8.93], [-6.59, -1.26, 10.99], [-6.59, 3.8, 13.03], [-4.39, 5.07, 14.74], [-6.59, -1.27, 17.76], [-4.39, -0.0, 19.48], [-4.39, 5.07, 21.51], [-6.59, -1.27, 23.55], [-4.39, -0.0, 25.27], [-4.39, 5.07, 28.28], [-6.59, -1.27, 30.0], [-6.55, 3.79, 32.19], [-4.37, 5.03, 34.06], [-6.54, -1.32, 35.94], [-10.98, -3.8, 7.22], [-8.78, -2.53, 8.93], [-10.98, -1.26, 10.99], [-10.98, -3.8, 13.03], [-8.79, -2.54, 14.74], [-10.98, -1.27, 17.76], [-8.79, -0.0, 19.48], [-8.79, -2.54, 21.51], [-10.98, -1.27, 23.55], [-8.79, -0.0, 25.27], [-8.79, -2.54, 28.28], [-0.0, 2.54, 30.0], [-0.01, 0.03, 32.15], [-8.78, -2.58, 34.07], [-0.01, 2.51, 35.79], [-2.19, 3.81, 7.22], [-10.98, 1.27, 8.93], [-2.19, 6.34, 10.99], [-2.2, 3.8, 13.03], [-0.0, 5.07, 14.74], [-2.2, 6.34, 17.76], [-0.0, 7.61, 19.48], [-0.0, 5.07, 21.51], [-2.2, 6.34, 23.55], [-0.0, 7.61, 25.27], [-10.98, 1.27, 28.28], [-2.2, 6.34, 30.0], [-2.18, 3.81, 32.19], [-0.01, 5.07, 34.06], [-2.21, 6.41, 36.05], [-3.69, 3.31, 48.78], [-5.52, 5.22, 48.72], [-5.52, 5.21, 46.31], [-3.69, 3.31, 46.45], [-3.69, 3.31, 43.84], [-5.52, 5.21, 43.84], [-5.48, 5.32, 41.38], [-3.68, 3.36, 41.26], [-3.53, 3.51, 38.83], [-5.4, 5.09, 38.99], [-3.69, -0.5, 48.78], [-5.52, 1.41, 48.72], [-5.52, 1.41, 46.31], [-3.69, -0.49, 46.45], [-3.69, -0.49, 43.84], [-5.52, 1.41, 43.84], [-5.57, 1.51, 41.38], [-3.73, -0.43, 41.12], [-3.88, -0.16, 38.68], [-5.65, 1.3, 38.99], [-7.35, 3.31, 48.78], [-9.18, -2.39, 48.72], [-9.18, -2.4, 46.31], [-7.35, 3.31, 46.45], [-7.36, 3.31, 43.84], [-9.19, -2.4, 43.84], [-9.17, -2.5, 41.37], [-7.32, 3.37, 41.13], [-7.17, 3.64, 38.7], [-8.86, -2.3, 38.99], [-7.35, -0.5, 48.78], [-9.18, 1.41, 48.72], [-9.18, 1.41, 46.31], [-7.35, -0.49, 46.45], [-7.36, -0.49, 43.84], [-9.19, 1.41, 43.84], [-9.2, 1.41, 41.42], [-7.36, -0.44, 41.25], [-7.52, -0.29, 38.82], [-9.47, 1.09, 39.02], [-0.03, 7.11, 48.78], [-1.86, 1.41, 48.72], [-1.86, 1.41, 46.31], [-0.03, 7.11, 46.45], [-0.03, 7.12, 43.84], [-1.86, 1.41, 43.84], [-1.88, 1.3, 41.37], [-0.03, 7.05, 41.08], [-0.03, 6.62, 38.65], [-2.18, 1.51, 38.98], [-0.03, 3.31, 48.78], [-1.86, 5.22, 48.72], [-1.86, 5.21, 46.31], [-0.03, 3.31, 46.45], [-0.03, 3.31, 43.84], [-1.86, 5.21, 43.84], [-1.85, 5.21, 41.41], [-0.04, 3.24, 41.35], [-0.04, 3.02, 38.95], [-1.58, 4.9, 39.01]], "relaxed_positions_A": [[-8.78, 0.0, 7.22], [-6.58, 1.27, 8.93], [-8.78, 2.54, 10.99], [-8.79, 0.0, 13.03], [-6.59, 1.27, 14.74], [-8.79, 2.54, 17.76], [-6.59, 3.8, 19.48], [-6.59, 1.27, 21.51], [-8.79, 2.54, 23.55], [-6.59, 3.8, 25.27], [-6.59, 1.27, 28.28], [-8.79, 2.54, 30.0], [-8.8, -0.01, 32.12], [-6.65, 1.2, 34.0], [-8.91, 2.66, 35.96], [-4.39, 0.0, 7.22], [-2.19, 1.27, 8.93], [-4.39, 2.54, 10.99], [-4.39, 0.0, 13.03], [-2.2, 1.27, 14.74], [-4.39, 2.54, 17.76], [-2.2, 3.8, 19.48], [-2.2, 1.27, 21.51], [-4.39, 2.54, 23.55], [-2.2, 3.8, 25.27], [-2.2, 1.27, 28.28], [-4.39, 2.54, 30.0], [-4.41, -0.0, 32.13], [-2.23, 1.19, 34.05], [-4.54, 2.58, 35.8], [-6.58, 3.81, 7.22], [-4.39, 5.08, 8.93], [-6.59, -1.26, 10.99], [-6.59, 3.8, 13.03], [-4.39, 5.07, 14.74], [-6.59, -1.27, 17.76], [-4.39, 0.0, 19.48], [-4.39, 5.07, 21.51], [-6.59, -1.27, 23.55], [-4.39, 0.0, 25.27], [-4.39, 5.07, 28.28], [-6.59, -1.27, 30.0], [-6.56, 3.8, 32.13], [-4.34, 5.01, 33.98], [-6.49, -1.23, 35.8], [-10.98, -3.8, 7.22], [-8.78, -2.53, 8.93], [-10.98, -1.26, 10.99], [-10.98, -3.8, 13.03], [-8.79, -2.54, 14.74], [-10.98, -1.27, 17.76], [-8.79, 0.0, 19.48], [-8.79, -2.54, 21.51], [-10.98, -1.27, 23.55], [-8.79, 0.0, 25.27], [-8.79, -2.54, 28.28], [0.0, 2.54, 30.0], [0.01, -0.01, 32.15], [-8.75, -2.61, 34.04], [-0.01, 2.49, 35.74], [-2.19, 3.81, 7.22], [-10.98, 1.27, 8.93], [-2.19, 6.34, 10.99], [-2.2, 3.8, 13.03], [0.0, 5.07, 14.74], [-2.2, 6.34, 17.76], [0.0, 7.61, 19.48], [0.0, 5.07, 21.51], [-2.2, 6.34, 23.55], [0.0, 7.61, 25.27], [-10.98, 1.27, 28.28], [-2.2, 6.34, 30.0], [-2.17, 3.79, 32.13], [-0.0, 5.01, 33.99], [-2.16, 6.45, 35.96], [-3.7, 3.37, 48.83], [-5.53, 5.28, 48.76], [-5.53, 5.28, 46.35], [-3.7, 3.37, 46.5], [-3.7, 3.37, 43.88], [-5.53, 5.28, 43.88], [-5.5, 5.32, 41.4], [-3.7, 3.39, 41.2], [-3.64, 3.43, 38.8], [-5.52, 5.23, 39.02], [-3.7, -0.43, 48.83], [-5.53, 1.48, 48.76], [-5.53, 1.47, 46.35], [-3.7, -0.43, 46.5], [-3.7, -0.43, 43.88], [-5.53, 1.47, 43.88], [-5.56, 1.51, 41.4], [-3.71, -0.39, 41.13], [-3.8, -0.26, 38.72], [-5.53, 1.44, 39.02], [-7.36, 3.37, 48.83], [-9.19, -2.33, 48.76], [-9.19, -2.33, 46.35], [-7.36, 3.37, 46.5], [-7.36, 3.37, 43.88], [-9.19, -2.33, 43.88], [-9.2, -2.38, 41.38], [-7.34, 3.41, 41.13], [-7.27, 3.53, 38.72], [-8.92, -2.29, 39.01], [-7.36, -0.43, 48.83], [-9.19, 1.48, 48.76], [-9.19, 1.47, 46.35], [-7.36, -0.43, 46.5], [-7.36, -0.43, 43.88], [-9.19, 1.47, 43.88], [-9.18, 1.49, 41.42], [-7.37, -0.42, 41.2], [-7.42, -0.38, 38.8], [-9.41, 1.34, 39.03], [-0.04, 7.18, 48.83], [-1.87, 1.48, 48.76], [-1.87, 1.47, 46.35], [-0.04, 7.18, 46.5], [-0.04, 7.18, 43.88], [-1.87, 1.47, 43.88], [-1.86, 1.43, 41.38], [-0.04, 7.13, 41.12], [-0.04, 6.96, 38.69], [-2.14, 1.51, 39.01], [-0.04, 3.37, 48.83], [-1.87, 5.28, 48.76], [-1.87, 5.28, 46.35], [-0.04, 3.37, 46.5], [-0.04, 3.37, 43.88], [-1.87, 5.28, 43.88], [-1.88, 5.3, 41.42], [-0.04, 3.38, 41.25], [-0.04, 3.34, 38.86], [-1.65, 5.14, 39.03]], "largest_force_eV_per_A": 0.284}, "notes_on_the_results": {"warnings": ["Spin–orbit coupling may close or invert Bi₂Te₃'s gap, so its edges may be out by a few tenths of an eV.", "The Fermi level has reached r²SCAN's own conduction band, whose carriers hold it back, so the barriers are less sure. The edges are read just behind the relaxed atoms.", "Relaxation hadn't settled in the joined cell (0.28 eV/Å).", "The comparison with measurements had no search of the whole zone, and took every spin–orbit shift from r²SCAN, so it doesn't test how the edges of Bi₂Te₃ are found here."], "why_null": "Values of electron_barrier_eV, hole_barrier_eV and interface_dipole_eV that aren't known to be sound are left out."}, "run_times": ["structure search with the learned potential PET-MAD and D3 (135 atoms): 132 s on 16 vCPUs (Intel Xeon).", "r²SCAN+rVV10 potentials and edges of a bulk crystal in our DFT code (5 atoms): 7 s on 16 vCPUs (AMD EPYC).", "HSE06 band edges of a bulk crystal in our DFT code (5 atoms): 10 s on 16 vCPUs (AMD EPYC).", "r²SCAN+rVV10 relaxation of a slab in our DFT code, 4 runs (60 to 135 atoms): 381 to 6,075 s each on 16 vCPUs (AMD EPYC, Intel Xeon).", "r²SCAN+rVV10 single point of a slab in our DFT code (135 atoms): 2,194 s on 60 vCPUs (Intel Xeon).", "r²SCAN+rVV10 relaxation of a slab in our DFT code (75 atoms): 39 s on 16 vCPUs (AMD EPYC).", "r²SCAN+rVV10 single point of a slab in our DFT code (75 atoms): 113 s on 16 vCPUs (AMD EPYC).", "r²SCAN+rVV10 single point of a slab in our DFT code (60 atoms): 398 s on 16 vCPUs (Intel Xeon).", "HSE06 band edges of Bi₂Te₃, at listed points and over the zone, in our DFT code (5 atoms): 14 s on 16 vCPUs (AMD EPYC).", "HSE06 band edges of Bi₂Te₃ over the zone, without and with spin–orbit coupling, each started from r²SCAN, in our DFT code (5 atoms): 174 s on 16 vCPUs (Intel Xeon)."]}